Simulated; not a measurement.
{"formula": "Ra2ThO4", "space_group": "Pbam", "property": "effective masses", "method": {"name": "r²SCAN without spin–orbit coupling or phonons, as the bare bands' conductivity masses, averaged over each edge's carriers at 300 K", "program": "The DFT code and BoltzTraP2 26.3.1"}, "notes": ["A carrier's mass is the harmonic mean over directions.", "The distance to the next band is the least at one k-point, among the states within 0.1 eV of the edge.", "In reality an actinide's 5f bands are much changed by spin–orbit coupling and by correlation, which are left out, so the figures for any edge that is made of them are only a rough guide.", "Coordinates of k are in the reciprocal axes of the conventional cell.", "The remaining notes are on the crystal's structure and ground state.", "Nearly all the compounds of Ra from which the hull is built are copies of like elements' compounds, so a missing competing phase is likelier than usual.", "The gap in r²SCAN is typically 20 to 30% too narrow, by our tests.", "With spin–orbit coupling a gap in r²SCAN is usually too narrow, so it needn't be nearer the real one than the gap without."], "caution": "Some of these results are doubtful; see the notes after them.", "values": {"electron_mass_mₑ": 0.5, "electron_masses_by_direction_mₑ": {"along c": 0.36, "along b": 0.57, "along a": 0.69}, "electron_density_of_states_mass_mₑ": 0.5, "effective_density_of_conduction_states_at_300_K_per_cm3": 9e+18, "conduction_bottom_at": "Γ", "distance_to_the_next_conduction_band_eV": 0.68, "hole_mass_mₑ": 4.7, "hole_masses_by_direction_mₑ": {"along c": 3.3, "along a": 4.1, "along b": 10}, "hole_density_of_states_mass_mₑ": 9.6, "effective_density_of_valence_states_at_300_K_per_cm3": 7.5e+20, "valence_top_at": "near k = (0.15, 0, 0.38)", "distance_to_the_next_valence_band_eV": 0.0}, "structure": {"cell": {"a": 6.662, "b": 11.376, "c": 3.789}, "sites": [["Ra", "4g", 0.0545, 0.3223, 0], ["Th", "2b", 0, 0, 0.5], ["O", "4g", 0.2084, 0.043, 0], ["O", "4h", 0.1372, 0.8164, 0.5]], "relaxed_in": "r²SCAN", "starting_structure": "a guess, made by putting other elements into another crystal's structure, with its cell estimated from like compounds, by learned potentials and a fit to DFT's volumes"}, "ground_state": {"method": "r²SCAN", "program": "dft", "energy_above_hull_meV_per_atom": 2, "magnetic_order": "none"}, "notes_on_the_results": {"on_the_method": {"known_error": "We have no test on bands as narrow as its holes', whose masses depend strongly on the functional, and whose real carriers often hop as small polarons."}}, "run_times": {"this_property": ["r²SCAN single point with band energies, 3 runs (14 atoms, 30 k-points): from 14 s (bands at 1 k-point) to 29 s (bands at 52 k-points) on 4 vCPUs (AMD EPYC), summing to 65 s.", "r²SCAN single point with band energies, 4 runs (14 atoms, 30 k-points): from 22 s (bands at 209 k-points) to 39 s (bands at 320 k-points) on 16 vCPUs (AMD EPYC), summing to 2.0 min.", "BoltzTraP2, band interpolation and Boltzmann transport (14 atoms, 10 bands, 516 irreducible k-points): 19 s on 4 vCPUs (AMD EPYC).", "Together these used 37 vCPU-minutes."]}}